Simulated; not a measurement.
{"material": "CaAg2", "structure_type": "space group Imma", "space_group": "Imma (74)", "method": "Plane-wave PAW DFT, on a perfect, fully ordered crystal. r²SCAN, PBEsol and RPBE each relaxed it at 0 K within its space group, and searched its primitive cell for a lower electronic or magnetic state. Each keeps its own lattice. The main method is r²SCAN, whose lattice and moments any further method takes, with no such search. Spin–orbit coupling is left out unless it's named. The values are thermal means at 295 K over the interpolated bands' Fermi surface, of both spins. ρλ is the resistivity times the mean free path if every state has the same path, and at equal specularity and reflection a lower one usually means that walls and grain boundaries cost less. Its mean is that of the mean conductivity. The ballistic conductance is per area of the named plane. Sheets are counted in the double-zone scheme where the space group sticks bands together. These values have no lab check of their own.", "conventional_cell_by_method": {"r²SCAN": {"a_A": 4.6842, "b_A": 7.2699, "c_A": 8.1183}, "PBEsol": {"a_A": 4.6464, "b_A": 7.1549, "c_A": 8.0455}, "RPBE": {"a_A": 4.8135, "b_A": 7.4494, "c_A": 8.3482}}, "primitive_cell_in_r²SCAN": {"vectors_A": [[-2.3421, 3.6349, 4.0591], [2.3421, -3.6349, 4.0591], [2.3421, 3.6349, -4.0591]], "fractional_sites": [["Ca", 0.2964, 0.0464, 0.25], ["Ca", 0.7036, 0.9536, 0.75], ["Ag", 0.714, 0.6624, 0.0516], ["Ag", 0.1108, 0.6624, 0.4484], ["Ag", 0.8892, 0.3376, 0.5516], ["Ag", 0.286, 0.3376, 0.9484]]}, "by_method": {"r²SCAN": {"rho_lambda_1e-16_ohm_m2": {"along a": 12.1, "along b": 19.3, "along c": 15.8, "mean": 15.2}, "ballistic_conductance_1e15_S_m2": {"(001)": 0.478, "(100)": 0.547, "(010)": 0.415, "(110)": 0.542, "(101)": 0.541, "(011)": 0.444, "(111)": 0.528, "mean over all planes": 0.493}, "area_of_both_spins_per_A2": 20.1, "mean_speed_1e5_m_s": 8.61, "states_per_eV_and_atom": 0.345}, "PBEsol": {"rho_lambda_1e-16_ohm_m2": {"along a": 11.9, "along b": 18.8, "along c": 15.8, "mean": 15.0}, "ballistic_conductance_1e15_S_m2": {"(001)": 0.481, "(100)": 0.559, "(010)": 0.423, "(110)": 0.553, "(101)": 0.55, "(011)": 0.45, "(111)": 0.538, "mean over all planes": 0.502}, "area_of_both_spins_per_A2": 20.4, "mean_speed_1e5_m_s": 8.2, "states_per_eV_and_atom": 0.359}, "RPBE": {"rho_lambda_1e-16_ohm_m2": {"along a": 12.6, "along b": 20.3, "along c": 16.0, "mean": 15.7}, "ballistic_conductance_1e15_S_m2": {"(001)": 0.47, "(100)": 0.529, "(010)": 0.399, "(110)": 0.522, "(101)": 0.523, "(011)": 0.432, "(111)": 0.51, "mean over all planes": 0.477}, "area_of_both_spins_per_A2": 19.5, "mean_speed_1e5_m_s": 8.29, "states_per_eV_and_atom": 0.378}, "r²SCAN with spin–orbit coupling": {"rho_lambda_1e-16_ohm_m2": {"along a": 12.2, "along b": 19.5, "along c": 16.1, "mean": 15.3}, "ballistic_conductance_1e15_S_m2": {"(001)": 0.473, "(100)": 0.544, "(010)": 0.41, "(110)": 0.538, "(101)": 0.537, "(011)": 0.44, "(111)": 0.525, "mean over all planes": 0.489}, "area_of_both_spins_per_A2": 19.9, "mean_speed_1e5_m_s": 8.55, "states_per_eV_and_atom": 0.346}, "LAK": {"rho_lambda_1e-16_ohm_m2": {"along a": 12.1, "along b": 19.3, "along c": 15.8, "mean": 15.1}, "ballistic_conductance_1e15_S_m2": {"(001)": 0.479, "(100)": 0.549, "(010)": 0.414, "(110)": 0.544, "(101)": 0.543, "(011)": 0.446, "(111)": 0.531, "mean over all planes": 0.495}, "area_of_both_spins_per_A2": 20.2, "mean_speed_1e5_m_s": 8.66, "states_per_eV_and_atom": 0.347}, "TASK": {"rho_lambda_1e-16_ohm_m2": {"along a": 12.3, "along b": 19.4, "along c": 15.9, "mean": 15.3}, "ballistic_conductance_1e15_S_m2": {"(001)": 0.476, "(100)": 0.54, "(010)": 0.413, "(110)": 0.535, "(101)": 0.535, "(011)": 0.44, "(111)": 0.522, "mean over all planes": 0.489}, "area_of_both_spins_per_A2": 19.9, "mean_speed_1e5_m_s": 9.24, "states_per_eV_and_atom": 0.318}, "HSE06": {"rho_lambda_1e-16_ohm_m2": {"along a": 11.7, "along b": 18.4, "along c": 15.7, "mean": 14.7}, "ballistic_conductance_1e15_S_m2": {"(001)": 0.49, "(100)": 0.567, "(010)": 0.434, "(110)": 0.56, "(101)": 0.559, "(011)": 0.457, "(111)": 0.546, "mean over all planes": 0.509}, "area_of_both_spins_per_A2": 20.7, "mean_speed_1e5_m_s": 9.92, "states_per_eV_and_atom": 0.31}}, "mean_rho_lambda": {"range_across_methods_as_percent_of_their_mean": 6.4, "over_copper's_in_the_same_functional": {"r²SCAN": 2.31, "PBEsol": 2.29, "RPBE": 2.27, "r²SCAN with spin–orbit coupling": 2.33, "LAK": 2.3, "TASK": 2.34, "HSE06": 2.24}}, "sheets_in_r²SCAN_at_0_K_with_at_least_1_percent_of_the_area": [{"copies": 1, "form": "open", "percent_of_the_area": 56.0, "mean_speed_1e5_m_s": 8.62}, {"copies": 1, "form": "open", "percent_of_the_area": 40.0, "mean_speed_1e5_m_s": 8.68}, {"copies": 2, "form": "closed, around electrons", "percent_of_the_area": 3.5, "mean_speed_1e5_m_s": 7.11}, {"copies": 2, "form": "closed, around electrons", "percent_of_the_area": 1.0, "mean_speed_1e5_m_s": 8.02}], "percent_of_the_projected_states_within_0.1_eV_of_the_Fermi_level_in_r²SCAN": {"Ca s": 26, "Ca p": 6, "Ca d": 13, "Ag s": 28, "Ag p": 22, "Ag d": 6}, "run_times": ["r²SCAN relaxation of the crystal, with a search for lower electronic states, in the DFT code (6 atoms): 1,495 s on 32 vCPUs (Intel Xeon).", "PBEsol relaxation of the crystal, with a search for lower electronic states, in the DFT code (6 atoms): 442 s on 32 vCPUs (Intel Xeon).", "RPBE relaxation of the crystal, with a search for lower electronic states, in the DFT code (6 atoms): 587 s on 32 vCPUs (AMD EPYC).", "r²SCAN Fermi surface, in the DFT code (6 atoms): 85 s on 16 vCPUs (Intel Xeon 6975P-C).", "PBEsol Fermi surface, in the DFT code (6 atoms): 61 s on 16 vCPUs (Intel Xeon).", "RPBE Fermi surface, in the DFT code (6 atoms): 30 s on 16 vCPUs (Intel Xeon).", "r²SCAN with spin–orbit coupling Fermi surface, in the DFT code (6 atoms): 185 s on 16 vCPUs (AMD EPYC 9755).", "LAK Fermi surface, in the DFT code (6 atoms): 45 s on 16 vCPUs (Intel Xeon 6975P-C).", "TASK Fermi surface, in the DFT code (6 atoms): 99 s on 16 vCPUs (Intel Xeon).", "HSE06 Fermi surface, in the DFT code (6 atoms): 109 s on 16 vCPUs (Intel Xeon 6975P-C)."]}